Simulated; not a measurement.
{"material": "Pnnm In₄Se₃(010) on I-42m Cu₂ZnSiTe₄(001)", "family": "junctions of semiconductors and insulators", "design": {"substrate": "Cu2ZnSiTe4", "film": "In4Se3", "fit": 1}, "method": "One abrupt interface between two stoichiometric slabs in vacuum, at 0 K, with the film strained to the substrate. Indices are on the axes of each space group's standard setting. Each crystal was relaxed beforehand in r²SCAN+rVV10 in VASP. The learned potential PET-MAD ranked its faces and endings, and with D3 chose the arrangement, and but for magnetic metals and some other magnets set the film's thinning and inner displacements and each slab's far face, which DFT holds as they are. r²SCAN+rVV10 in our DFT code (PAW, 480 eV, dipole correction) relaxed up to 6 Å on each side of the interface, and the same atoms of each slab alone, for up to three pairs of endings. The values are those of the pair with the highest work of separation less the cost of its two cuts, which is the potential's less what the bare slabs gain in DFT. Band edges are those of the unstrained bulk crystals in HSE06, plus any spin–orbit shift from r²SCAN in VASP, lined up by the atoms' potentials in each slab's middle, and followed to the interface along any field there.", "check_against_measurements": {"summary": "The valence offsets were compared with published measurements on 103 pairs, whatever face was measured, and the conduction offsets on 40, many of them derived from measured gaps. They were 0.91 and 0.93 eV off (root mean square). Half of the valence offsets were within 0.38 eV, but 19 missed by over 1 eV, and the worst by 3.9 eV. Sorted afterwards, those with a face that is said to be made neutral by a partly filled plane, or with a warning of a field, did no better than predicting no change, and those with a gap of over 6 eV were about 1.2 eV off. The work and the dipole are unchecked. About a fifth of the library was added after this comparison: most of its magnets, ordered alloys and semimetals, every crystal of over 24 atoms, and those with Pr, Nd or a noble gas.", "properties": {"valence offset": {"bar": "missed, with a mean error in a change of 0.92 eV, against a bar of 0.35 and 1.76 for predicting no change", "least_change_taken_as_resolved": "0.95 eV"}, "conduction offset": {"bar": "missed, with a mean error in a change of 0.70 eV, against a bar of 0.35 and 1.42 for predicting no change", "least_change_taken_as_resolved": "0.95 eV"}}}, "warnings": ["Only those faces of In₄Se₃ that have small cells were tried, so it may have one of lower energy.", "Nothing tests how far the two crystals would react in time, or whether this interface could be grown. Other faces, endings or oxygen contents can give very different values."], "caution": "Some of these results are doubtful; see the notes after them.", "substrate": {"formula": "Cu2ZnSiTe4", "space_group": "I-42m", "lattice_lengths_A": [5.952, 5.952, 11.845], "face": "(001)", "cells_in_the_ending": 1, "outer_planes_before_relaxing": "Cu, Te₂ at 1.4 Å, ZnSi at 3.0 Å (the cut goes through a plane of Cu₂, and leaves it partly filled, with Cu)", "on_the_relaxed_bare_face": "each element's outermost atom lies at a depth of 0.0 Å for Cu, 0.2 Å for Te, 1.7 Å for Zn and 1.8 Å for Si", "hse06_gap_eV": 0.88, "r2scan_rvv10_gap_without_spin_orbit_coupling_eV": 0.5, "spin_orbit_coupling_included": true, "bare_ionisation_energy_eV": 4.71, "bare_electron_affinity_eV": 3.83}, "film": {"formula": "In4Se3", "space_group": "Pnnm", "lattice_lengths_A": [12.372, 15.444, 4.085], "face": "(010)", "cells_in_the_ending": 1, "outer_planes_before_relaxing": "InSe, In at 1.7 Å, Se at 2.6 Å", "on_the_relaxed_bare_face": "each element's outermost atom lies at a depth of 0.0 Å for Se and 0.4 Å for In", "note": "The lattice lengths are the unstrained crystal's, and the bare levels the strained film's.", "hse06_gap_eV": 0.62, "r2scan_rvv10_gap_without_spin_orbit_coupling_eV": 0.45, "spin_orbit_coupling_included": true, "bare_ionisation_energy_eV": 4.88, "bare_electron_affinity_eV": 4.26}, "fit": "2 cells of In₄Se₃(010) on 3 of Cu₂ZnSiTe₄(001), with [001] along [110], in 106.3 Å² and 180 atoms; the film is strained by +3.0% and +2.1% in the plane and −2.7% along its normal", "values": {"valence_offset_eV": -0.2, "conduction_offset_eV": -0.45, "work_of_separation_J_per_m2": 0.35, "shortest_distance_across_A": 2.57, "interface_dipole_eV": -0.03, "alignment": "staggered (type II), with the lower conduction edge in In₄Se₃ and the higher valence edge in Cu₂ZnSiTe₄"}, "standard_errors": {}, "definitions": {"valence_offset_eV": "The film's valence edge less the substrate's.", "conduction_offset_eV": "The film's conduction edge less the substrate's.", "work_of_separation_J_per_m2": "The energy to part the interface into two relaxed slabs, with the film still strained.", "shortest_distance_across_A": "The shortest distance between an atom of the substrate and one of the film.", "interface_dipole_eV": "How far joining raises the film's levels against the substrate's, from where a common vacuum level puts them."}, "search": ["the learned potential PET-MAD, with D3's dispersion, relaxed 32 placings, and has a work of separation of 0.37 J/m² for this one", "Cu₂ZnSiTe₄ ends, before relaxing and in one cell of its face, in Cu, Te₂ at 1.4 Å, ZnSi at 3.0 Å (the cut goes through a plane of Cu₂, and leaves it partly filled, with Cu)", "In₄Se₃ ends, before relaxing and in one cell of its face, in InSe, In at 1.7 Å, Se at 2.6 Å"], "other_endings": [], "bonding": "shortest distance across 2.57 Å (Se–Cu, the film's atom first); contacts within 1.17 times their covalent radii and 0.7 Å of both atoms' shortest: Se–Cu 1.9 per nm² at 2.57–2.64 Å, In–Cu 2.8 per nm² at 2.71–3.20 Å", "structure": {"cell_A": [[5.952, 5.952, 0.0], [-11.904, 5.952, 0.0], [0.0, 0.0, 61.44]], "symbols": "Cu Te Te Zn Si Te Te Cu Cu Te Te Zn Si Te Te Cu Cu Te Te Zn Si Te Te Cu Cu Te Te Zn Si Te Te Cu Cu Te Te Zn Si Te Te Cu Cu Te Te Zn Si Te Te Cu Cu Te Te Zn Si Te Te Cu Cu Te Te Zn Si Te Te Cu Cu Te Te Zn Si Te Te Cu Cu Te Te Zn Si Te Te Cu Cu Te Te Zn Si Te Te Cu Cu Te Te Zn Si Te Te Cu In Se In Se In In Se Se In In Se In Se In In Se In Se In In Se Se In In Se In Se In In Se In Se In In Se Se In In Se In Se In In Se In Se In In Se Se In In Se In Se In In Se In Se In In Se Se In In Se In Se In In Se In Se In In Se Se In In Se In Se In", "substrate_atoms": 96, "positions_from_the_learned_potential_A": [[-8.94, 5.99, 6.68], [-4.73, 10.31, 6.82], [-1.2, 7.56, 6.82], [-2.98, 8.92, 8.32], [-5.96, 5.95, 8.39], [-7.42, 4.51, 9.92], [-4.49, 7.39, 9.92], [-0.0, 8.93, 11.35], [-8.93, 5.95, 11.35], [-1.54, 7.49, 12.77], [-4.42, 10.37, 12.77], [-5.95, 5.95, 14.31], [-2.98, 8.93, 14.31], [-4.42, 7.49, 15.85], [-7.49, 4.42, 15.85], [-8.93, 5.95, 17.27], [-0.0, 8.93, 17.27], [-4.51, 10.46, 18.7], [-1.44, 7.39, 18.7], [-2.98, 8.93, 20.23], [-5.95, 5.95, 20.23], [-7.39, 4.51, 21.77], [-4.51, 7.39, 21.77], [-0.0, 8.93, 23.19], [-8.93, 5.95, 23.19], [-1.49, 7.46, 24.61], [-4.45, 10.38, 24.61], [-5.92, 5.95, 26.05], [-2.96, 8.92, 26.06], [-4.28, 7.38, 27.59], [-7.67, 4.62, 27.55], [-5.98, 8.9, 28.59], [2.96, 5.99, 6.68], [1.22, 4.36, 6.82], [-7.15, 7.56, 6.82], [-8.93, 8.92, 8.32], [5.95, 5.95, 8.39], [4.49, 4.51, 9.92], [-10.44, 7.39, 9.92], [-5.95, 8.93, 11.35], [2.98, 5.95, 11.35], [-7.49, 7.49, 12.77], [1.54, 4.42, 12.77], [5.95, 5.95, 14.31], [2.98, 2.98, 14.31], [1.54, 1.54, 15.85], [4.42, 4.42, 15.85], [2.98, 5.95, 17.27], [-5.95, 8.93, 17.27], [1.44, 4.51, 18.7], [-7.39, 7.39, 18.7], [2.98, 2.98, 20.23], [-5.95, 11.9, 20.23], [-7.39, 10.46, 21.77], [1.44, 1.44, 21.77], [-5.95, 8.93, 23.19], [2.98, 5.95, 23.19], [-7.49, 7.51, 24.6], [1.53, 4.41, 24.66], [5.95, 5.95, 26.25], [-8.89, 8.94, 26.21], [-10.15, 7.33, 27.75], [4.25, 4.56, 27.75], [-0.02, 2.99, 27.86], [-2.99, 5.99, 6.68], [-4.73, 4.36, 6.82], [-1.2, 1.61, 6.82], [-2.98, 2.97, 8.32], [-0.0, 5.95, 8.39], [-1.46, 4.51, 9.92], [1.46, 7.39, 9.92], [-0.0, 2.98, 11.35], [-2.98, 5.95, 11.35], [-1.54, 1.54, 12.77], [-4.42, 4.42, 12.77], [-0.0, 5.95, 14.31], [-2.98, 2.98, 14.31], [1.54, 7.49, 15.85], [-1.54, 4.42, 15.85], [-2.98, 5.95, 17.27], [-0.0, 2.98, 17.27], [-4.51, 4.51, 18.7], [-1.44, 1.44, 18.7], [-2.98, 2.98, 20.23], [-0.0, 5.95, 20.23], [-1.44, 4.51, 21.77], [1.44, 7.39, 21.77], [-0.0, 2.98, 23.19], [-2.98, 5.95, 23.19], [-1.53, 1.54, 24.66], [-4.41, 4.38, 24.59], [-0.0, 5.93, 26.26], [-3.01, 2.96, 26.2], [1.66, 7.37, 27.79], [-1.81, 4.59, 27.77], [-6.01, 3.05, 28.48], [3.9, 5.02, 54.39], [1.87, 7.05, 54.76], [0.2, 5.74, 53.18], [2.0, 3.95, 52.13], [-0.82, 6.75, 50.79], [3.49, 5.44, 50.33], [-4.25, 10.21, 50.36], [1.65, 7.26, 49.59], [-2.53, 8.49, 49.33], [-9.59, 6.62, 49.13], [-6.88, 3.91, 47.62], [-0.09, 5.95, 47.24], [2.03, 3.91, 47.29], [-8.68, 5.73, 46.67], [3.62, 5.3, 45.66], [-4.12, 10.09, 45.04], [-2.0, 8.06, 45.08], [1.82, 7.12, 44.71], [-7.22, 10.19, 43.33], [0.42, 5.55, 43.0], [-6.74, 3.76, 42.71], [2.19, 3.76, 42.1], [-8.51, 5.56, 41.81], [-1.28, 7.2, 41.48], [-4.13, 10.1, 40.11], [3.95, 5.09, 39.73], [1.82, 7.13, 39.77], [-2.33, 8.28, 39.15], [0.24, 5.73, 38.14], [-6.9, 3.91, 37.52], [-9.02, 5.95, 37.56], [2.04, 3.91, 37.19], [-0.66, 6.62, 35.66], [3.42, 5.51, 35.49], [-4.26, 10.2, 35.19], [1.71, 7.22, 34.45], [-2.44, 8.38, 34.34], [-9.73, 6.77, 34.11], [-6.96, 3.99, 32.59], [-8.78, 5.83, 31.68], [-4.24, 10.12, 30.15], [-2.1, 8.2, 30.15], [0.92, 2.04, 54.39], [-1.1, 4.07, 54.76], [-2.77, 2.77, 53.18], [-0.98, 0.97, 52.13], [-3.79, 3.77, 50.79], [0.51, 2.46, 50.33], [-7.23, 7.23, 50.36], [-1.33, 4.28, 49.59], [-5.51, 5.51, 49.33], [-6.62, 9.59, 49.13], [-3.91, 6.88, 47.62], [-3.07, 2.98, 47.24], [-0.95, 0.93, 47.29], [-5.7, 8.7, 46.67], [0.64, 2.32, 45.66], [-7.1, 7.12, 45.04], [-4.98, 5.09, 45.08], [-1.16, 4.15, 44.71], [-10.2, 7.21, 43.33], [-2.56, 2.57, 43.0], [-3.77, 6.73, 42.71], [-0.79, 0.78, 42.1], [-5.54, 8.53, 41.81], [-4.25, 4.22, 41.48], [-7.11, 7.13, 40.11], [0.97, 2.11, 39.73], [-1.15, 4.15, 39.77], [-5.31, 5.31, 39.15], [-2.73, 2.76, 38.14], [-3.92, 6.89, 37.52], [-6.04, 8.93, 37.56], [-0.94, 0.94, 37.19], [-3.64, 3.65, 35.67], [0.43, 2.55, 35.5], [-7.24, 7.21, 35.24], [-1.27, 4.25, 34.44], [-5.4, 5.42, 34.35], [-6.77, 9.7, 34.1], [-3.88, 6.85, 32.5], [-5.73, 8.67, 31.78], [-7.04, 7.11, 30.09], [-5.17, 4.93, 30.28]], "relaxed_positions_A": [[-8.94, 5.99, 6.68], [-4.73, 10.31, 6.82], [-1.2, 7.56, 6.82], [-2.98, 8.92, 8.32], [-5.96, 5.95, 8.39], [-7.42, 4.51, 9.92], [-4.49, 7.39, 9.92], [0.0, 8.93, 11.35], [-8.93, 5.95, 11.35], [-1.54, 7.49, 12.77], [-4.42, 10.37, 12.77], [-5.95, 5.95, 14.31], [-2.98, 8.93, 14.31], [-4.42, 7.49, 15.85], [-7.49, 4.42, 15.85], [-8.93, 5.95, 17.27], [0.0, 8.93, 17.27], [-4.51, 10.46, 18.7], [-1.44, 7.39, 18.7], [-2.98, 8.93, 20.23], [-5.95, 5.95, 20.23], [-7.39, 4.51, 21.77], [-4.51, 7.39, 21.77], [0.0, 8.93, 23.19], [-8.93, 5.95, 23.19], [-1.49, 7.45, 24.6], [-4.45, 10.38, 24.6], [-5.92, 5.95, 26.05], [-2.96, 8.92, 26.05], [-4.29, 7.39, 27.6], [-7.67, 4.61, 27.56], [-5.98, 8.89, 28.62], [2.96, 5.99, 6.68], [1.22, 4.36, 6.82], [-7.15, 7.56, 6.82], [-8.93, 8.92, 8.32], [5.95, 5.95, 8.39], [4.49, 4.51, 9.92], [-10.44, 7.39, 9.92], [-5.95, 8.93, 11.35], [2.98, 5.95, 11.35], [-7.49, 7.49, 12.77], [1.54, 4.42, 12.77], [5.95, 5.95, 14.31], [2.98, 2.98, 14.31], [1.54, 1.54, 15.85], [4.42, 4.42, 15.85], [2.98, 5.95, 17.27], [-5.95, 8.93, 17.27], [1.44, 4.51, 18.7], [-7.39, 7.39, 18.7], [2.98, 2.98, 20.23], [-5.95, 11.9, 20.23], [-7.39, 10.46, 21.77], [1.44, 1.44, 21.77], [-5.95, 8.93, 23.19], [2.98, 5.95, 23.19], [-7.49, 7.51, 24.6], [1.52, 4.41, 24.65], [5.95, 5.95, 26.24], [-8.91, 8.94, 26.19], [-10.16, 7.34, 27.76], [4.26, 4.55, 27.75], [-0.02, 3.0, 27.93], [-2.99, 5.99, 6.68], [-4.73, 4.36, 6.82], [-1.2, 1.61, 6.82], [-2.98, 2.97, 8.32], [-0.0, 5.95, 8.39], [-1.46, 4.51, 9.92], [1.46, 7.39, 9.92], [0.0, 2.98, 11.35], [-2.98, 5.95, 11.35], [-1.54, 1.54, 12.77], [-4.42, 4.42, 12.77], [0.0, 5.95, 14.31], [-2.98, 2.98, 14.31], [1.54, 7.49, 15.85], [-1.54, 4.42, 15.85], [-2.98, 5.95, 17.27], [0.0, 2.98, 17.27], [-4.51, 4.51, 18.7], [-1.44, 1.44, 18.7], [-2.98, 2.98, 20.23], [0.0, 5.95, 20.23], [-1.44, 4.51, 21.77], [1.44, 7.39, 21.77], [0.0, 2.98, 23.19], [-2.98, 5.95, 23.19], [-1.53, 1.54, 24.65], [-4.4, 4.38, 24.58], [-0.01, 5.93, 26.25], [-3.01, 2.97, 26.19], [1.66, 7.38, 27.78], [-1.8, 4.59, 27.78], [-6.01, 3.05, 28.49], [3.87, 5.05, 54.4], [1.84, 7.08, 54.78], [0.17, 5.78, 53.2], [1.97, 3.98, 52.14], [-0.84, 6.78, 50.81], [3.46, 5.47, 50.35], [-4.28, 10.24, 50.38], [1.62, 7.29, 49.61], [-2.56, 8.52, 49.35], [-9.62, 6.65, 49.15], [-6.91, 3.94, 47.64], [-0.12, 5.98, 47.25], [2.0, 3.94, 47.31], [-8.71, 5.76, 46.69], [3.59, 5.33, 45.68], [-4.15, 10.13, 45.06], [-2.03, 8.09, 45.1], [1.79, 7.15, 44.72], [-7.25, 10.22, 43.35], [0.39, 5.58, 43.01], [-6.77, 3.79, 42.73], [2.16, 3.79, 42.11], [-8.54, 5.59, 41.83], [-1.31, 7.23, 41.5], [-4.16, 10.14, 40.12], [3.92, 5.12, 39.75], [1.79, 7.16, 39.79], [-2.36, 8.32, 39.17], [0.21, 5.76, 38.16], [-6.93, 3.95, 37.54], [-9.04, 5.98, 37.57], [2.01, 3.94, 37.21], [-0.66, 6.63, 35.66], [3.41, 5.53, 35.51], [-4.25, 10.2, 35.2], [1.71, 7.22, 34.44], [-2.44, 8.38, 34.35], [-9.74, 6.77, 34.12], [-6.96, 4.0, 32.6], [-8.79, 5.83, 31.69], [-4.21, 10.09, 30.16], [-2.07, 8.14, 30.11], [0.89, 2.08, 54.4], [-1.13, 4.11, 54.78], [-2.8, 2.8, 53.2], [-1.01, 1.01, 52.14], [-3.82, 3.8, 50.81], [0.48, 2.5, 50.35], [-7.26, 7.26, 50.38], [-1.36, 4.31, 49.61], [-5.54, 5.54, 49.35], [-6.65, 9.63, 49.15], [-3.94, 6.92, 47.64], [-3.1, 3.01, 47.25], [-0.98, 0.97, 47.31], [-5.73, 8.73, 46.69], [0.61, 2.36, 45.68], [-7.13, 7.15, 45.06], [-5.01, 5.12, 45.1], [-1.19, 4.18, 44.72], [-10.23, 7.24, 43.35], [-2.59, 2.61, 43.01], [-3.8, 6.76, 42.73], [-0.82, 0.81, 42.11], [-5.57, 8.56, 41.83], [-4.28, 4.25, 41.5], [-7.14, 7.16, 40.12], [0.94, 2.15, 39.75], [-1.18, 4.18, 39.79], [-5.34, 5.34, 39.17], [-2.76, 2.79, 38.16], [-3.95, 6.92, 37.54], [-6.07, 8.96, 37.57], [-0.97, 0.97, 37.21], [-3.65, 3.65, 35.66], [0.42, 2.56, 35.52], [-7.23, 7.21, 35.25], [-1.27, 4.25, 34.44], [-5.42, 5.42, 34.36], [-6.77, 9.71, 34.12], [-3.89, 6.85, 32.56], [-5.72, 8.67, 31.8], [-7.03, 7.09, 30.12], [-5.16, 4.91, 30.27]], "largest_force_eV_per_A": 0.026}, "notes_on_the_results": {"known_limit": "Our DFT code often warns that a k-mesh, which is shifted off Γ, lacks the crystal's symmetry. For 107 bulk crystals with that warning, the HSE06 gaps were within 0.1 eV of VASP's. Its effect on the slabs is untested. ", "warnings": ["Cu₂ZnSiTe₄'s bare levels, and so the dipole, are those of its partly filled plane, and may be far from a real surface's. So may the line-up, where the crystals hardly bond.", "Alone, the slab of Cu₂ZnSiTe₄ has rearranged, moving an atom of Cu by 1.2 Å. Its bare levels are that slab's, and the work is measured against it."]}, "run_times": ["structure search with the learned potential PET-MAD and D3 (180 atoms): 341 s on 16 vCPUs (AMD EPYC).", "r²SCAN+rVV10 potentials and edges of a bulk crystal in our DFT code, 2 runs (8 to 28 atoms): 8 to 11 s each on 16 vCPUs (AMD EPYC).", "HSE06 band edges of a bulk crystal in our DFT code (8 atoms): 17 s on 16 vCPUs (AMD EPYC).", "HSE06 band edges of a bulk crystal in our DFT code (28 atoms): 13 s on 60 vCPUs (AMD EPYC).", "r²SCAN+rVV10 relaxation of a slab in our DFT code, 3 runs (84 to 180 atoms): 236 to 742 s each on 16 vCPUs (Intel Xeon).", "r²SCAN+rVV10 single point of a slab in our DFT code, 3 runs (84 to 180 atoms): 126 to 477 s each on 16 vCPUs (AMD EPYC, Intel Xeon)."]}